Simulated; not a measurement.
{"property": "energy of slip along a plane", "host": "ZnO", "host_structure": "wurtzite", "slip": "slip by 1/3[1 -1 0 0] on (0 0 0 1), in the glide set", "series": ["The slip by 1/3[1 -1 0 0] on (0 0 0 1), in the glide set in wurtzite crystals", "Slip in wurtzite ZnO"], "definition": "It's the generalised stacking-fault energy: the excess over the perfect crystal, for each unit of area, as the crystal above a plane slips on that below. Its highest value is the unstable fault energy, and isn't a dislocation's Peierls barrier. On the straight path the atoms and the cell relax only along the normal. No atom relaxes along the vector, and the plane keeps its smallest cell, so a lower route may exist. Where the plane has unlike gaps between its layers of atoms, the curve is for one of them, which the structure shows.", "method": "r²SCAN, with plane waves and PAW, in a leaning periodic cell of 16 atoms with no vacuum, and one slip plane in its 21 Å. The learned potential PET-MAD mapped 77 shifts, up to 0.7 Å to either side of the straight path. It found no route over 4% lower, and r²SCAN's top fell by under 2% when it was shaken and freed sideways. The plane waves faded out smoothly about a cutoff of 540 eV, with Gaussian smearing of 0.05 eV, and energies are taken to zero width. It was relaxed on 8×8×1 k-points, and its energy is on 14×14×1. The DFT code's search for lower electronic states ran on each final structure, and included magnetic ones. HSE06, PBEsol and LDA repeated the highest points and the end as single points on r²SCAN's structures, at 510, 510 and 510 eV. The structures were scaled by 0.999 for PBEsol and 0.986 for LDA, which brings the pure host to that functional's own volume. HSE06 took the coarser mesh, and its energies add r²SCAN's change from that to the finer one. There is no spin–orbit coupling, and no vibration or temperature. Neighbours are listed out to 2.40 Å, or to 1.22 times the nearest one's distance if that is more.", "known_errors": "The energy of slip hasn't been checked against measurements. Cells half as long again moved six curves' tops by 0.3% on average. A search on a wider grid, with about four times the points, found no lower unbroken path for any of 20 curves drawn at random.", "geometry_r2SCAN": {"vector_in_the_printed_cells_ang": [0.0, 1.868, 0.0], "its_length_ang": 1.868, "gap_between_the_atomic_planes_ang": 0.627}, "straight_path": {"highest_energy_mJ_per_m2": {"r2SCAN": 1014, "HSE06": 1020, "PBEsol": 953, "LDA": 1062}, "agreement": "The methods agree on the sign. They span 109, or 11% of their mean size.", "its_share_of_the_vector": 0.5, "steepest_slope_r2SCAN_GPa": 17.72, "curve_r2SCAN": {"share_of_the_vector": [0.1, 0.2, 0.3, 0.4, 0.5, 0.6, 0.7, 0.8, 0.9, 1.0], "energy_mJ_per_m2": [182, 505, 780, 952, 1014, 968, 812, 552, 243, 68.9], "restoring_stress_GPa": [16.07, 16.93, 12.16, 6.24, 0.42, -5.4, -11.3, -16.09, -15.47, 0.0], "expansion_along_the_normal_ang": [0.04, 0.12, 0.19, 0.24, 0.25, 0.24, 0.2, 0.14, 0.06, 0.02], "gap_on_the_mesh_eV": [1.59, 1.47, 1.35, 1.28, 1.24, 1.26, 1.32, 1.41, 1.51, 1.56], "shortest_distance_across_the_plane_ang": ["O–Zn 1.90", "O–Zn 1.86", "O–Zn 1.84", "O–Zn 1.83", "O–Zn 1.83", "O–Zn 1.83", "O–Zn 1.84", "O–Zn 1.87", "O–Zn 1.90", "O–Zn 1.97"]}, "at_the_highest_point_r2SCAN": {"on_the_coarser_mesh_mJ_per_m2": 1014, "nearest_inequivalent_atoms": [{"element": "O", "height_ang": -3.03, "neighbours_ang": "1 Zn at 1.963, 3 Zn at 1.977", "bader_charge_e": -1.28}, {"element": "Zn", "height_ang": -2.38, "neighbours_ang": "1 O at 1.950, 3 O at 1.977", "bader_charge_e": 1.3}, {"element": "O", "height_ang": -0.43, "neighbours_ang": "2 Zn at 1.830, 1 Zn at 1.950", "bader_charge_e": -1.27}, {"element": "Zn", "height_ang": 0.43, "neighbours_ang": "2 O at 1.830, 1 O at 1.962", "bader_charge_e": 1.25}, {"element": "O", "height_ang": 2.39, "neighbours_ang": "1 Zn at 1.962, 3 Zn at 1.978", "bader_charge_e": -1.29}, {"element": "Zn", "height_ang": 3.04, "neighbours_ang": "1 O at 1.964, 3 O at 1.978", "bader_charge_e": 1.28}], "cell_ang": [[3.236, 0.0, 0.0], [1.618, 2.802, 0.0], [0.0, 0.934, 21.098]], "atoms_ang": ["Zn 1.618 0.934 0.201", "O 1.618 0.934 2.165", "Zn 3.236 1.868 2.814", "O 3.236 1.868 4.778", "Zn 1.618 0.934 5.428", "O 1.618 0.934 7.392", "Zn 3.236 1.868 8.039", "O 3.236 1.868 9.989", "Zn 1.618 1.868 10.844", "O 1.618 1.868 12.807", "Zn 3.236 2.802 13.457", "O 3.236 2.802 15.421", "Zn 1.618 1.868 16.071", "O 1.618 1.868 18.035", "Zn 3.236 2.802 18.684", "O 3.236 2.802 20.649"]}}, "energy_at_the_straight_path's_end_mJ_per_m2": {"r2SCAN": 68.9, "HSE06": 82.3, "PBEsol": 54.6, "LDA": 52.6}, "perfect_crystal_r2SCAN": {"space_group": "P6_3mc (186)", "unstrained_cell_to_which_the_indices_refer": {"a_ang": 3.236, "b_ang": 3.236, "c_ang": 5.212, "alpha": 90.0, "beta": 90.0, "gamma": 120.0}, "bulk_modulus_at_fixed_shape_and_sites_GPa": 150, "unstrained_gap_eV": 1.26, "atoms": [{"element": "Zn", "neighbours_ang": "3 O at 1.971, 1 O at 1.979", "bader_charge_e": 1.29}, {"element": "O", "neighbours_ang": "3 Zn at 1.971, 1 Zn at 1.979", "bader_charge_e": -1.29}]}, "run_times": ["r²SCAN relaxation of the perfect crystal, in the DFT code (4 atoms): 13 s on 8 vCPUs (AMD EPYC).", "a search of paths of slip on the learned potential PET-MAD (8 atoms): 18 s on 16 vCPUs (Intel Xeon).", "r²SCAN single points of the perfect crystal, in the DFT code (16 atoms): 22 s on 8 vCPUs (Intel Xeon).", "r²SCAN relaxations and single points along a slip, in the DFT code, 2 runs (16 atoms): 124 to 729 s each on 16 vCPUs (Intel Xeon).", "HSE06 single points on r²SCAN's structures, in the DFT code (16 atoms): 260 s on 16 vCPUs (Intel Xeon 6975P-C).", "PBEsol search for the perfect crystal's volume, in the DFT code (4 atoms): 4 s on 8 vCPUs (AMD EPYC).", "PBEsol single points on r²SCAN's structures, in the DFT code (16 atoms): 28 s on 16 vCPUs (AMD EPYC).", "LDA search for the perfect crystal's volume, in the DFT code (4 atoms): 6 s on 8 vCPUs (AMD EPYC).", "LDA single points on r²SCAN's structures, in the DFT code (16 atoms): 59 s on 16 vCPUs (Intel Xeon)."]}